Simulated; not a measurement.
{"property": "segregation of a dopant, solute or vacancy to a planar fault", "host": "InAs", "host_structure": "zinc-blende", "fault": "intrinsic stacking fault on (1 1 1)", "guest": "Sb on a site of In, neutral", "series": ["Guests on sites of In at the intrinsic stacking fault on (1 1 1) in zinc-blende InAs"], "definition": "A segregation energy is that of the cell with the guest at a site, less that with it at the reference, 13.7 Å from the fault's middle. A negative one means that the fault binds the guest. The record is for this charge alone, which needn't be the stable one.", "method": "r²SCAN in VASP 6.6.1, with plane waves and PAW, in a fixed periodic cell of 192 sites, in which the faults lie 28 Å apart and the guest 15.0 Å from its images. The learned potential PET-MAD, which knows no charge, relaxed 20 starts, with the guest or its neighbours pushed off each site. r²SCAN relaxed every atom, from each ideal site, and from six pushes of the guest or a neighbour, shaken and without symmetry. It took the PAW files As, In and Sb_GW, and our own optimiser moved the atoms. Any Bader charges are critic2's, on VASP's grid, and any moments are within the PAW spheres. The plane waves had a cutoff of 350 eV, with Gaussian smearing of 0.01 eV, and energies are taken to zero width. The k-mesh was 2×2×1, shifted off Γ. Each final structure was run with and without spin, unless it had closed shells and a gap of over 0.4 eV, and the lower state kept. HSE06 and PBEsol repeated the main sites as single points on r²SCAN's structures, at 350 and 350 eV. The structures were scaled by 0.999 for PBEsol, which brings the pure host to that functional's own volume. HSE06 began from r²SCAN's spin, at the one k-point (¼, ¼, ¼) and with a coarser grid for the orbitals, and its energies add r²SCAN's change from those to its own mesh and grid. There is no spin–orbit coupling, and no vibration or temperature. Neighbours are listed out to 3.24 Å, or to 1.22 times the nearest one's distance if that is more. The clean fault's and the perfect crystal's values are from smaller cells, with their own meshes and cutoffs.", "known_errors": "No segregation energy has been checked against a measurement. Wider or longer cells moved ten guests' energies by 0.003 eV (3%) on average, and at most by 0.019. A search with about three times the starts, and harder shakes, changed one of 32 cases drawn at random by over 0.01 eV: an interstitial H, by 0.08. None of those guests had a lone pair. Any checks and tests that are quoted were made in another program, our DFT code, on like cells. On 33 cases in semiconductors, the two programs' segregation energies differed on average by 0.005 eV (2%) in r²SCAN and 0.004 (2%) in HSE06, and at most by 0.04 of 1.5 eV.", "segregation_energy_on_the_site_nearest_the_fault's_middle_eV": {"r2SCAN": -0.075, "HSE06": -0.076, "PBEsol": -0.071}, "agreement": "The methods agree on the sign. They span 0.005, or 7% of their mean size.", "sites": [{"height_ang": 0.44, "segregation_energy_eV": {"r2SCAN": -0.075, "HSE06": -0.076, "PBEsol": -0.071}, "r2SCAN": {"without_the_guest": {"stacking": "hexagonal", "neighbours_ang": "3 As at 2.656, 1 As at 2.662"}, "neighbours_ang": "1 As at 2.782, 2 As at 2.790, 1 As at 2.800", "move_off_the_site_ang": 0.02, "bader_charge_e": 0.6, "gap_on_a_mesh_that_misses_the_band_edges_eV": 0.48}}, {"height_ang": -3.11, "segregation_energy_eV": {"r2SCAN": -0.018, "HSE06": -0.021, "PBEsol": -0.015}, "r2SCAN": {"without_the_guest": {"stacking": "hexagonal", "neighbours_ang": "3 As at 2.656, 1 As at 2.663"}, "neighbours_ang": "3 As at 2.776, 1 As at 2.808", "move_off_the_site_ang": 0.02, "bader_charge_e": 0.6, "gap_on_a_mesh_that_misses_the_band_edges_eV": 0.47}}, {"height_ang": 3.99, "segregation_energy_eV": {"r2SCAN": -0.051}, "r2SCAN": {"without_the_guest": {"stacking": "cubic", "neighbours_ang": "4 As at 2.654"}, "neighbours_ang": "1 As at 2.779, 3 As at 2.786", "move_off_the_site_ang": 0.03, "bader_charge_e": 0.6, "gap_on_a_mesh_that_misses_the_band_edges_eV": 0.46}}, {"height_ang": 11.07, "segregation_energy_eV": {"r2SCAN": -0.003}, "r2SCAN": {"without_the_guest": {"stacking": "cubic", "neighbours_ang": "4 As at 2.654"}, "neighbours_ang": "3 As at 2.774, 1 As at 2.788", "move_off_the_site_ang": 0.01, "bader_charge_e": 0.6, "gap_on_a_mesh_that_misses_the_band_edges_eV": 0.46}}, {"height_ang": -13.73, "role": "the reference", "stands_at_eV": 0.0, "r2SCAN": {"without_the_guest": {"stacking": "cubic", "neighbours_ang": "4 As at 2.654"}, "neighbours_ang": "3 As at 2.774, 1 As at 2.788", "move_off_the_site_ang": 0.01, "bader_charge_e": 0.6, "gap_on_a_mesh_that_misses_the_band_edges_eV": 0.48}}], "change_in_the_fault's_energy_for_each_percent_of_those_sites_mJ_per_m2": {"about": "It's an estimate for dilute guests spread at random, with no segregation. One part sums the energies on the 3 atomic planes of In nearest the fault, and is uncertain by about 0.1, from the reference alone. The other is from the fault's own stress, as each per cent changes the lattice by +0.077%, taken as alike along all axes.", "r2SCAN": -1.2, "its_parts": {"from_the_sites": -1.4, "from_the_lattice": 0.3}}, "relaxation_volume_at_the_reference_from_the_cell's_pressure_r2SCAN_ang3": 13.3, "clean_fault_r2SCAN": {"energy_mJ_per_m2": 27.8, "expansion_along_the_normal_ang": 0.015, "volume_for_each_site_ang3": 28.82}, "perfect_crystal_r2SCAN": {"space_group": "F-43m (216)", "unstrained_cell_to_which_the_indices_refer": {"a_ang": 6.131, "b_ang": 6.131, "c_ang": 6.131, "alpha": 90.0, "beta": 90.0, "gamma": 90.0}, "bulk_modulus_at_fixed_shape_and_sites_GPa": 59, "unstrained_gap_on_its_own_denser_mesh_eV": 0.04}, "structures_r2SCAN": {"about": "The atoms are those nearest the guest, in Å from it, with z along the fault's normal.", "cell_ang": [[13.006, -7.509, 0.0], [0.0, 15.018, 0.0], [0.0, 0.0, 28.333]], "at_a_height_of_0.44_ang": ["Sb 0.000 0.000 0.000", "As 0.000 2.630 -0.908", "As 2.285 -1.312 -0.913", "As -2.286 -1.313 -0.914", "As 0.001 0.008 2.800", "In 0.000 2.533 -3.561", "In -2.195 -1.264 -3.564", "In 2.196 -1.264 -3.563", "In -2.190 -3.785 0.023", "In 2.189 -3.785 0.023", "In 2.187 3.792 0.026", "In -2.188 3.792 0.026", "In 4.380 0.003 0.025", "In -4.380 0.003 0.024", "In -2.189 -1.259 3.590", "In 2.188 -1.258 3.592", "As 0.000 0.001 -4.393", "In 0.001 2.532 3.596"], "at_the_reference": ["Sb 0.000 0.000 0.000", "As 2.258 1.307 -0.943", "As -0.001 -2.608 -0.944", "As -2.259 1.306 -0.943", "As 0.000 0.002 2.788", "In 4.366 0.000 -0.007", "In 2.185 -3.780 -0.007", "In -2.187 -3.781 -0.007", "In -4.369 0.000 -0.007", "In 2.181 3.787 -0.006", "In -2.183 3.786 -0.006", "In -2.191 -1.262 3.573", "In 2.191 -1.263 3.573", "In 0.000 2.532 3.574", "In 2.185 1.264 -3.594", "In -0.001 -2.524 -3.595", "In -2.187 1.264 -3.594"]}, "run_times": ["r²SCAN relaxation of the perfect crystal, in VASP (2 atoms): 139 s on 16 vCPUs (AMD EPYC).", "r²SCAN relaxation of a fault, with single points of it and of the perfect crystal, in VASP (16 atoms): 176 s on 32 vCPUs (AMD EPYC).", "a search of a guest's sites and forms on the learned potential PET-MAD (192 atoms): 73 s on 16 vCPUs (AMD EPYC).", "r²SCAN runs of the wide cell without a guest, in VASP, 2 runs (192 atoms): 748 to 2,440 s each on 32 vCPUs (AMD EPYC).", "r²SCAN relaxation and single point of a guest at one site, in VASP, 35 runs (192 atoms): 1,526 to 5,980 s each on 32 vCPUs (AMD EPYC, Intel Xeon).", "HSE06 single points on r²SCAN's structures, in VASP, 3 runs (192 atoms): 3,329 to 4,483 s each on 32 vCPUs (AMD EPYC, Intel Xeon).", "PBEsol search for the perfect crystal's volume, in VASP (2 atoms): 15 s on 16 vCPUs (AMD EPYC).", "PBEsol single points on r²SCAN's structures, in VASP, 3 runs (192 atoms): 1,441 to 1,643 s each on 32 vCPUs (AMD EPYC)."]}